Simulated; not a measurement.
{"series": "Wet etching by H₂O₂ with NH₃, as an oxidant, with 3 further water molecules: Si–SiH₃, with H or F on the centre", "what_changes": "the number of F groups on the centre", "about": "These values are gathered from the members' own records, and the series may have further members that aren't given here. A pair of members is compared in the methods that have both. The methods disagree on it if two put it in opposite orders, each by more than any stated margin, and it's otherwise too close to tell if one is within that margin. Signs are counted likewise. A percentage is null where the mean size is within the margin. Agreement between methods doesn't show that they're right.", "quantities": [{"quantity": "the free-energy barrier at 25 °C, in kJ/mol, as the largest rise from the separate reactants, their complex or an intermediate", "methods_and_checks": ["Each cluster is a free molecule, whose name gives the bond that breaks after a dash, or as atoms 1 and 2 of its SMILES, and one step's rate isn't a film's etch rate. The functionals' values are def2-TZVPD single points by PySCF 2.15.1, in SMD water unless another continuum is named, on B3LYP-D4's structures, which a learned potential proposed, and with B3LYP-D4's vibrations. Any CCSD(T) is Psi4 1.11's DLPNO, with MP2's correction to the basis limit and ωB97M-V's solvation. The separate reactants are the cluster alone, and the etchant with its waters, each at 1 mol/L but for water, which is pure. Every method's barrier is along the path whose top is the lowest found by ωB97M-V, though it may start from a minimum beside that path, and every method's highest free energy is on that same path, which needn't be the lowest by the other methods. These calculations missed their check against measurements. ωB97M-V's barriers are 13 kJ/mol (17%) off on average for molecules in water, and order 49 of 53 clearly different pairs rightly, but its differences are about as far off as the measured ones are large. Against films' etch rates it's 27 kJ/mol (30%) off for Si, Ge and their compounds, and 44 (54%) too low for metals' oxides. It orders only 24 of 35 clear pairs of films rightly, and wrongly makes nitride faster than silica in dilute HF, and Ge slower than Si in H₂O₂.", "In our oxidations by peroxides, ωB97M-V is on average 14 kJ/mol (about 12% of the barrier) above CCSD(T) at 100 highest saddles whose O–O is over 1.7 Å, by up to 49, but on average level with it at 292 shorter ones. So a barrier with a long O–O is probably too high, and its choice between two mechanisms with unlike O–O lengths is unreliable.", "The products' complex is the lowest oxidised form that was found, which may lie further steps beyond the last saddle.", "The etchant's parts start together, and the cost of bringing them together from a dilute bath is left out."], "members": [{"member": "SiH₃–SiH₃", "note": "Oxidation in several steps. Its zero leaves out the coming together of NH₃ and H₂O₂ from a dilute bath, whose free energy is +3 kJ/mol by ωB97M-V at 1 mol/L, from three waters round each.", "ωB97M-V": 86.2, "PBE0-D3(BJ)": 76.7, "r²SCAN-D4": 54.3, "LC-ωPBE-D3(BJ)": 108.8, "CCSD(T)": 81.6, "ωB97M-V in C-PCM": 87.3}, {"member": "SiH₂F–SiH₃", "note": "Oxidation in several steps. Its zero leaves out the coming together of NH₃ and H₂O₂ from a dilute bath, whose free energy is +3 kJ/mol by ωB97M-V at 1 mol/L, from three waters round each.", "ωB97M-V": 33.4, "PBE0-D3(BJ)": 23.8, "r²SCAN-D4": 19.0, "LC-ωPBE-D3(BJ)": 51.7, "ωB97M-V in C-PCM": 39.9}, {"member": "SiHF₂–SiH₃", "note": "Oxidation in several steps. Its zero leaves out the coming together of NH₃ and H₂O₂ from a dilute bath, whose free energy is +3 kJ/mol by ωB97M-V at 1 mol/L, from three waters round each.", "ωB97M-V": 32.3, "PBE0-D3(BJ)": 32.0, "r²SCAN-D4": 24.0, "LC-ωPBE-D3(BJ)": 49.0, "CCSD(T)": 38.0}, {"member": "SiF₃–SiH₃", "note": "Oxidation in several steps. Its zero leaves out the coming together of NH₃ and H₂O₂ from a dilute bath, whose free energy is +3 kJ/mol by ωB97M-V at 1 mol/L, from three waters round each. Its record lists a doubt.", "ωB97M-V": 37.7, "PBE0-D3(BJ)": 36.2, "r²SCAN-D4": 29.5, "LC-ωPBE-D3(BJ)": 56.0, "CCSD(T)": 40.9, "ωB97M-V in C-PCM": 37.7}]}, {"quantity": "the path's highest free energy above the separate reactants at 25 °C, in kJ/mol", "methods_and_checks": ["Each cluster is a free molecule, whose name gives the bond that breaks after a dash, or as atoms 1 and 2 of its SMILES, and one step's rate isn't a film's etch rate. The functionals' values are def2-TZVPD single points by PySCF 2.15.1, in SMD water unless another continuum is named, on B3LYP-D4's structures, which a learned potential proposed, and with B3LYP-D4's vibrations. Any CCSD(T) is Psi4 1.11's DLPNO, with MP2's correction to the basis limit and ωB97M-V's solvation. The separate reactants are the cluster alone, and the etchant with its waters, each at 1 mol/L but for water, which is pure. Every method's barrier is along the path whose top is the lowest found by ωB97M-V, though it may start from a minimum beside that path, and every method's highest free energy is on that same path, which needn't be the lowest by the other methods. These calculations missed their check against measurements. ωB97M-V's barriers are 13 kJ/mol (17%) off on average for molecules in water, and order 49 of 53 clearly different pairs rightly, but its differences are about as far off as the measured ones are large. Against films' etch rates it's 27 kJ/mol (30%) off for Si, Ge and their compounds, and 44 (54%) too low for metals' oxides. It orders only 24 of 35 clear pairs of films rightly, and wrongly makes nitride faster than silica in dilute HF, and Ge slower than Si in H₂O₂.", "In our oxidations by peroxides, ωB97M-V is on average 14 kJ/mol (about 12% of the barrier) above CCSD(T) at 100 highest saddles whose O–O is over 1.7 Å, by up to 49, but on average level with it at 292 shorter ones. So a barrier with a long O–O is probably too high, and its choice between two mechanisms with unlike O–O lengths is unreliable.", "The products' complex is the lowest oxidised form that was found, which may lie further steps beyond the last saddle.", "The etchant's parts start together, and the cost of bringing them together from a dilute bath is left out."], "members": [{"member": "SiH₃–SiH₃", "ωB97M-V": 86.2, "PBE0-D3(BJ)": 76.7, "r²SCAN-D4": 54.3, "LC-ωPBE-D3(BJ)": 108.8, "CCSD(T)": 81.6, "ωB97M-V in C-PCM": 87.3}, {"member": "SiH₂F–SiH₃", "ωB97M-V": 32.5, "PBE0-D3(BJ)": 23.8, "r²SCAN-D4": 19.0, "LC-ωPBE-D3(BJ)": 51.7, "ωB97M-V in C-PCM": 39.9}, {"member": "SiHF₂–SiH₃", "ωB97M-V": 27.8, "PBE0-D3(BJ)": 32.0, "r²SCAN-D4": 24.0, "LC-ωPBE-D3(BJ)": 38.6, "CCSD(T)": 38.0}, {"member": "SiF₃–SiH₃", "ωB97M-V": 33.1, "PBE0-D3(BJ)": 36.2, "r²SCAN-D4": 29.5, "LC-ωPBE-D3(BJ)": 39.7, "CCSD(T)": 40.9, "ωB97M-V in C-PCM": 37.7}]}]}